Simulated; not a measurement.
{"material": "Fm-3m Ir₂P(111) on P-1 Fe₃Al₂Si₃(001)", "family": "metals on semiconductors and insulators", "design": {"substrate": "Fe3Al2Si3", "film": "Ir2P", "fit": 1}, "method": "One abrupt interface between two stoichiometric slabs in vacuum, at 0 K, with the film strained to the substrate. Indices are on the axes of each space group's standard setting. Each crystal was relaxed beforehand in r²SCAN+rVV10 in VASP. The learned potential PET-MAD ranked its faces and endings, and with D3 chose the arrangement, and but for magnetic metals and some other magnets set the film's thinning and inner displacements and each slab's far face, which DFT holds as they are. r²SCAN+rVV10 in our DFT code (PAW, 480 eV, dipole correction) relaxed up to 6 Å on each side of the interface, and the same atoms of each slab alone, for up to three pairs of endings. The values are those of the pair with the highest work of separation less the cost of its two cuts, which is the potential's less what the bare slabs gain in DFT. Band edges are those of the unstrained bulk crystals in HSE06, plus any spin–orbit shift from r²SCAN in VASP, lined up by the atoms' potentials in each slab's middle, and followed to the interface along any field there.", "check_against_measurements": {"summary": "The barriers were compared with published measurements on 249 pairs, whatever face was measured and with a pair's two barriers related by its measured gap, and were 0.45 eV off for electrons and 0.53 for holes (root mean square), with the largest misses on wide gaps. Their differences between two substrates under one metal beat predicting none, though for electrons only narrowly without the gaps of over 5 eV, but those between two metals on one substrate didn't: they were 0.44 eV off against 0.38, though 70% of those measured at 0.2 eV or more had the right sign. The works were compared with those of 62 pairs, mostly from liquid drops on ceramics or glass and then raised by 28% (the median by which the solid metals' calculated surface energies exceed their liquids' measured surface tensions), and were 0.76 J/m² too high on average, most of all on nitrides, SiC and diamond, and their differences were worse than predicting none (1.04 against 0.54 J/m²). The dipole is unchecked. Where two metals' barriers were calculated to differ by 0.65 eV or more, the measured difference was typically a third of that, so a ranking of metals is the calculation's, and may not hold in real contacts. The 25 electron barriers that were calculated at 0.6 eV or less, with 1.5 eV or more for holes, were 0.5 eV too low on average. About a fifth of the library was added after this comparison: most of its magnets, ordered alloys and semimetals, every crystal of over 24 atoms, and those with Pr, Nd or a noble gas. Eleven electron barriers with those metals, seven of them Cr's, were then 0.77 eV off, or 0.43 without Cr on BN, which was 2.2 eV too low. Three more were stopped unfinished.", "properties": {"electron barrier": {"bar": "missed, with an error in a change of substrate of 0.63 eV, against a bar of 0.40 and 1.31 for predicting no change", "least_change_taken_as_resolved": "0.65 eV"}, "hole barrier": {"bar": "missed, with an error in a change of substrate of 0.80 eV, against a bar of 0.40 and 1.71 for predicting no change", "least_change_taken_as_resolved": "0.8 eV"}}, "failed": {"a barrier's change between two metals on one substrate": "an error of 0.44 eV, against a bar of 0.40 and 0.38 for predicting no change", "work of separation": "an error in a change of 1.04 J/m², against a bar of 0.45 and 0.54 for predicting no change"}}, "known_limit": "Against measurements of liquid metals on crystals with a gap, this method's works of separation did worse than predicting no change. They are those of ideal, clean faces, and can be many times the measured ones, above all on diamond, SiC and nitrides.", "warnings": ["Nothing tests how far the two crystals would react in time, or whether this interface could be grown. Other faces, endings or oxygen contents can give very different values."], "caution": "Some of these results are doubtful; see the notes after them.", "substrate": {"formula": "Fe3Al2Si3", "space_group": "P-1", "lattice_lengths_A": [4.556, 6.258, 7.379], "face": "(001)", "cells_in_the_ending": 1, "outer_planes_before_relaxing": "Al, Fe at 0.7 Å, Si at 1.1 Å, FeAl at 2.1 Å", "on_the_relaxed_bare_face": "each element's outermost atom lies at a depth of 0.0 Å for Al, 0.5 Å for Fe and 0.9 Å for Si", "hse06_gap_eV": 1.0, "r2scan_rvv10_gap_without_spin_orbit_coupling_eV": 0.41, "spin_orbit_coupling_included": false, "bare_ionisation_energy_eV": 4.73, "bare_electron_affinity_eV": 3.72}, "film": {"formula": "Ir2P", "space_group": "Fm-3m", "lattice_lengths_A": [5.531, 5.531, 5.531], "face": "(111)", "cells_in_the_ending": 1, "outer_planes_before_relaxing": "Ir, P at 0.8 Å, Ir at 1.6 Å", "on_the_relaxed_bare_face": "each element's outermost atom lies at a depth of 0.0 Å for Ir and 0.6 Å for P", "note": "The lattice lengths are the unstrained crystal's, and the bare levels the strained film's.", "bare_work_function_eV": 5.15}, "fit": "6 cells of Ir₂P(111) on 3 of Fe₃Al₂Si₃(001), with [1-21] along [110], in 84.1 Å² and 264 atoms; the film is strained by +4.8% and +0.9% in the plane and −3.4% along its normal", "values": {"electron_barrier_eV": 0.84, "hole_barrier_eV": 0.17, "work_of_separation_J_per_m2": 3.87, "shortest_distance_across_A": 2.21, "interface_dipole_eV": 0.59}, "standard_errors": {"electron_barrier_eV": 0.2, "hole_barrier_eV": 0.2, "interface_dipole_eV": 0.2}, "definitions": {"electron_barrier_eV": "The substrate's conduction edge less the Fermi level.", "hole_barrier_eV": "The Fermi level less the substrate's valence edge.", "work_of_separation_J_per_m2": "The energy to part the interface into two relaxed slabs, with the film still strained.", "shortest_distance_across_A": "The shortest distance between an atom of the substrate and one of the film.", "interface_dipole_eV": "How far joining raises the film's levels against the substrate's, from where a common vacuum level puts them.", "standard_errors": "Rough allowances for tied endings, a field in a slab, charge in r²SCAN's bands or a semimetal's gap on the k-mesh. They aren't statistical, and leave out the method's own error."}, "search": ["the learned potential PET-MAD, with D3's dispersion, relaxed 32 placings, and has a work of separation of 4.21 J/m² for this one", "Fe₃Al₂Si₃ ends, before relaxing and in one cell of its face, in Al, Fe at 0.7 Å, Si at 1.1 Å, FeAl at 2.1 Å", "Ir₂P ends, before relaxing and in one cell of its face, in Ir, P at 0.8 Å, Ir at 1.6 Å"], "other_endings": [], "bonding": "shortest distance across 2.21 Å (Ir–Fe, the film's atom first); contacts within 1.17 times their covalent radii and 0.7 Å of both atoms' shortest: Ir–Fe 11.9 per nm² at 2.21–3.07 Å, P–Fe 1.2 per nm² at 2.24 Å, Ir–Si 4.8 per nm² at 2.30–2.53 Å, P–Al 1.2 per nm² at 2.39 Å, Ir–Al 15.5 per nm² at 2.43–3.02 Å", "structure": {"cell_A": [[3.4, 6.15, 0.0], [-10.267, 6.15, 0.0], [0.0, 0.0, 53.76]], "symbols": "Al Fe Si Fe Al Si Fe Si Si Fe Si Al Fe Si Fe Al Al Fe Si Fe Al Si Fe Si Si Fe Si Al Fe Si Fe Al Al Fe Si Fe Al Si Fe Si Si Fe Si Al Fe Si Fe Al Al Fe Si Fe Al Si Fe Si Si Fe Si Al Fe Si Fe Al Al Fe Si Fe Al Si Fe Si Si Fe Si Al Fe Si Fe Al Al Fe Si Fe Al Si Fe Si Si Fe Si Al Fe Si Fe Al Al Fe Si Fe Al Si Fe Si Si Fe Si Al Fe Si Fe Al Al Fe Si Fe Al Si Fe Si Si Fe Si Al Fe Si Fe Al Al Fe Si Fe Al Si Fe Si Si Fe Si Al Fe Si Fe Al Al Fe Si Fe Al Si Fe Si Si Fe Si Al Fe Si Fe Al Al Fe Si Fe Al Si Fe Si Si Fe Si Al Fe Si Fe Al Al Fe Si Fe Al Si Fe Si Si Fe Si Al Fe Si Fe Al Ir P Ir Ir P Ir Ir P Ir Ir P Ir Ir P Ir Ir P Ir Ir P Ir Ir P Ir Ir P Ir Ir P Ir Ir P Ir Ir P Ir Ir P Ir Ir P Ir Ir P Ir Ir P Ir Ir P Ir Ir P Ir Ir P Ir Ir P Ir Ir P Ir Ir P Ir Ir P Ir Ir P Ir", "substrate_atoms": 192, "positions_from_the_learned_potential_A": [[-5.11, 8.96, 7.46], [-2.84, 8.93, 7.94], [-6.36, 10.94, 8.28], [-7.4, 4.82, 9.02], [-1.92, 7.15, 9.15], [-4.09, 8.78, 9.81], [-6.38, 9.69, 10.3], [-8.63, 5.76, 10.55], [-6.36, 5.31, 11.05], [-5.17, 7.49, 11.41], [-2.86, 8.38, 11.89], [-5.21, 9.96, 12.37], [-3.0, 6.22, 12.64], [-5.22, 6.43, 13.45], [-4.01, 8.36, 13.84], [-6.54, 4.41, 13.89], [-1.73, 8.6, 14.56], [-5.41, 10.81, 14.61], [-3.05, 6.59, 14.99], [-5.27, 6.79, 15.8], [-4.2, 9.22, 16.07], [-6.54, 10.79, 16.59], [-7.65, 5.51, 17.04], [-1.93, 7.67, 17.4], [-4.21, 7.28, 17.84], [-3.05, 9.43, 18.2], [-5.31, 10.31, 18.66], [-6.5, 5.73, 19.17], [-5.43, 8.16, 19.44], [-3.09, 8.36, 20.25], [-6.44, 10.29, 20.63], [-4.41, 6.34, 20.68], [-4.16, 10.53, 21.36], [-2.13, 6.59, 21.41], [-5.48, 8.52, 21.79], [-3.14, 8.72, 22.6], [-6.63, 11.15, 22.87], [-3.26, 6.57, 23.38], [-5.52, 7.44, 23.83], [-4.36, 9.6, 24.2], [-2.08, 9.21, 24.64], [-5.48, 11.36, 25.0], [-6.58, 6.09, 25.45], [-4.37, 7.66, 25.97], [-3.3, 10.09, 26.24], [-5.52, 10.29, 27.05], [-7.71, 6.07, 27.43], [-2.29, 8.27, 27.48], [-5.43, 6.31, 28.15], [-4.56, 8.52, 28.2], [-6.75, 4.3, 28.58], [-5.58, 10.66, 29.4], [-3.36, 6.92, 29.65], [-5.78, 8.5, 30.1], [-3.41, 9.38, 30.61], [-5.64, 5.45, 30.93], [-7.89, 4.95, 31.48], [-2.21, 7.17, 31.74], [-4.6, 8.05, 32.1], [-5.33, 3.63, 32.72], [-9.08, 5.91, 33.04], [-6.8, 5.84, 33.86], [-5.76, 7.91, 34.17], [-3.45, 8.3, 34.24], [0.6, 2.81, 7.46], [-7.39, 8.93, 7.94], [-0.65, 4.8, 8.28], [1.71, 4.82, 9.02], [-6.48, 7.15, 9.15], [-8.64, 8.78, 9.81], [-0.67, 3.54, 10.3], [0.48, 5.76, 10.55], [2.76, 5.31, 11.05], [0.54, 1.34, 11.41], [-7.41, 8.38, 11.89], [0.5, 3.81, 12.37], [-7.56, 6.22, 12.64], [-9.77, 6.43, 13.45], [-8.56, 8.36, 13.84], [-7.69, 10.56, 13.89], [-6.28, 8.6, 14.56], [0.3, 4.66, 14.61], [-7.6, 6.59, 14.99], [-9.82, 6.79, 15.8], [1.51, 3.07, 16.07], [-0.83, 4.64, 16.59], [1.46, 5.51, 17.04], [-6.49, 7.67, 17.4], [-8.76, 7.28, 17.84], [-7.6, 9.43, 18.2], [0.4, 4.16, 18.66], [2.62, 5.73, 19.17], [0.28, 2.01, 19.44], [-7.65, 8.36, 20.25], [-0.73, 4.14, 20.63], [-8.97, 6.34, 20.68], [1.55, 4.38, 21.36], [-6.69, 6.59, 21.41], [0.23, 2.37, 21.79], [-7.7, 8.72, 22.6], [-0.92, 5.0, 22.87], [-7.82, 6.57, 23.38], [0.19, 1.29, 23.83], [1.35, 3.45, 24.2], [-6.64, 9.21, 24.64], [0.23, 5.21, 25.0], [2.53, 6.09, 25.45], [-8.93, 7.66, 25.97], [-7.86, 10.09, 26.24], [0.19, 4.14, 27.05], [1.4, 6.07, 27.43], [-6.84, 8.27, 27.48], [-9.99, 6.31, 28.15], [1.15, 2.37, 28.2], [2.36, 4.3, 28.58], [0.15, 4.51, 29.41], [-7.94, 6.9, 29.69], [0.08, 2.35, 30.22], [-7.95, 9.39, 30.65], [-6.76, 11.53, 31.05], [1.22, 5.0, 31.45], [-6.74, 7.18, 31.79], [-8.86, 8.12, 32.41], [-6.64, 9.77, 33.13], [-0.01, 5.88, 33.04], [2.46, 6.05, 33.68], [0.04, 1.95, 34.22], [1.09, 4.13, 34.38], [-3.95, 2.81, 7.46], [-1.68, 2.78, 7.94], [-5.21, 4.8, 8.28], [-2.84, 4.82, 9.02], [-0.76, 1.0, 9.15], [-2.93, 2.63, 9.81], [-5.23, 3.54, 10.3], [-4.08, 5.76, 10.55], [-1.8, 5.31, 11.05], [-0.62, 7.49, 11.41], [-1.7, 2.23, 11.89], [-4.05, 3.81, 12.37], [1.55, 6.22, 12.64], [-0.66, 6.43, 13.45], [-2.85, 2.21, 13.84], [-1.98, 4.41, 13.89], [-0.57, 2.45, 14.56], [-4.26, 4.66, 14.61], [1.51, 6.59, 14.99], [-0.71, 6.79, 15.8], [-3.04, 3.07, 16.07], [-5.39, 4.64, 16.59], [-3.09, 5.51, 17.04], [-0.78, 1.52, 17.4], [0.35, 7.28, 17.84], [-1.89, 3.28, 18.2], [-4.15, 4.16, 18.66], [-1.94, 5.73, 19.17], [-0.87, 8.16, 19.44], [-1.94, 2.21, 20.25], [-5.28, 4.14, 20.63], [0.14, 6.34, 20.68], [-3.0, 4.38, 21.36], [2.42, 6.59, 21.41], [-0.92, 8.52, 21.79], [-1.99, 2.57, 22.6], [-5.47, 5.0, 22.87], [1.3, 6.57, 23.38], [-0.97, 7.44, 23.83], [-3.21, 3.45, 24.2], [-0.93, 3.06, 24.64], [-4.32, 5.21, 25.0], [-2.03, 6.09, 25.45], [0.19, 7.66, 25.97], [-2.15, 3.94, 26.24], [-4.37, 4.14, 27.05], [-3.16, 6.07, 27.43], [-1.13, 2.12, 27.48], [-0.88, 6.31, 28.15], [-3.4, 2.37, 28.2], [-2.2, 4.3, 28.58], [-4.41, 4.5, 29.4], [1.23, 6.94, 29.66], [-1.18, 8.48, 30.12], [-2.23, 3.27, 30.63], [-1.06, 5.43, 30.98], [-3.34, 5.03, 31.47], [-1.03, 1.06, 31.77], [0.13, 8.02, 32.12], [-1.03, 3.53, 32.78], [-4.64, 5.96, 33.0], [-2.46, 5.91, 33.89], [-1.19, 7.93, 33.9], [-2.33, 1.99, 34.58], [-5.41, 8.37, 46.3], [0.3, 2.22, 45.74], [-7.71, 8.37, 44.87], [0.22, 2.23, 43.36], [-7.79, 8.38, 42.58], [-5.52, 8.38, 41.83], [-7.83, 8.41, 40.26], [-5.6, 8.4, 39.51], [0.16, 2.19, 38.76], [-5.63, 8.38, 37.08], [-6.69, 6.34, 36.36], [-7.83, 8.53, 35.42], [1.43, 4.27, 46.3], [-3.12, 4.27, 45.74], [-0.87, 4.27, 44.87], [-3.2, 4.28, 43.36], [-0.94, 4.28, 42.58], [1.33, 4.28, 41.83], [-0.99, 4.28, 40.24], [1.29, 4.27, 39.51], [-3.33, 4.28, 38.78], [1.13, 4.18, 37.15], [0.19, 2.12, 36.42], [-1.23, 4.38, 35.26], [-8.82, 6.32, 46.3], [0.29, 6.32, 45.74], [2.54, 6.32, 44.87], [0.21, 6.33, 43.36], [2.47, 6.33, 42.58], [-8.93, 6.33, 41.83], [2.43, 6.3, 40.25], [-8.97, 6.34, 39.49], [0.15, 6.33, 38.71], [-8.92, 6.34, 37.09], [-6.72, 10.42, 36.3], [2.25, 6.29, 35.94], [-1.99, 6.32, 46.3], [-6.54, 6.32, 45.74], [-4.29, 6.32, 44.87], [-6.62, 6.33, 43.36], [-4.36, 6.33, 42.58], [-2.09, 6.33, 41.83], [-4.42, 6.34, 40.27], [-2.13, 6.3, 39.55], [-6.71, 6.39, 38.74], [-2.22, 6.29, 37.25], [-3.39, 4.33, 36.46], [-4.39, 6.31, 35.63], [-1.98, 2.22, 46.3], [-3.13, 8.37, 45.74], [-0.88, 8.37, 44.87], [-3.21, 8.38, 43.36], [-0.95, 8.38, 42.58], [-2.08, 2.23, 41.83], [-1.01, 8.36, 40.26], [-2.13, 2.21, 39.52], [-3.33, 8.39, 38.82], [-2.07, 2.42, 37.18], [-0.04, 6.16, 36.43], [-1.07, 8.39, 36.05], [-5.4, 4.27, 46.3], [-6.55, 10.42, 45.74], [-4.3, 10.42, 44.87], [-6.63, 10.43, 43.36], [-4.38, 10.43, 42.58], [-5.5, 4.28, 41.83], [-4.45, 10.46, 40.24], [-5.58, 4.34, 39.54], [-6.72, 10.43, 38.64], [-5.7, 4.35, 37.19], [-3.39, 8.47, 36.59], [-4.55, 10.43, 35.36]], "relaxed_positions_A": [[-5.11, 8.96, 7.46], [-2.84, 8.93, 7.94], [-6.36, 10.94, 8.28], [-7.4, 4.82, 9.02], [-1.92, 7.15, 9.15], [-4.09, 8.78, 9.81], [-6.38, 9.69, 10.3], [-8.63, 5.76, 10.55], [-6.36, 5.31, 11.05], [-5.17, 7.49, 11.41], [-2.86, 8.38, 11.89], [-5.21, 9.96, 12.37], [-3.0, 6.22, 12.64], [-5.22, 6.43, 13.45], [-4.01, 8.36, 13.84], [-6.54, 4.41, 13.89], [-1.73, 8.6, 14.56], [-5.41, 10.81, 14.61], [-3.05, 6.59, 14.99], [-5.27, 6.79, 15.8], [-4.2, 9.22, 16.07], [-6.54, 10.79, 16.59], [-7.65, 5.51, 17.04], [-1.93, 7.67, 17.4], [-4.21, 7.28, 17.84], [-3.05, 9.43, 18.2], [-5.31, 10.31, 18.66], [-6.5, 5.73, 19.17], [-5.43, 8.16, 19.44], [-3.09, 8.36, 20.25], [-6.44, 10.29, 20.63], [-4.41, 6.34, 20.68], [-4.16, 10.53, 21.36], [-2.13, 6.59, 21.41], [-5.48, 8.52, 21.79], [-3.14, 8.72, 22.6], [-6.63, 11.15, 22.87], [-3.26, 6.57, 23.38], [-5.52, 7.44, 23.83], [-4.36, 9.6, 24.2], [-2.08, 9.21, 24.64], [-5.48, 11.36, 25.0], [-6.58, 6.09, 25.45], [-4.37, 7.66, 25.97], [-3.3, 10.09, 26.24], [-5.52, 10.29, 27.05], [-7.71, 6.07, 27.43], [-2.29, 8.27, 27.48], [-5.43, 6.31, 28.15], [-4.56, 8.52, 28.2], [-6.75, 4.3, 28.58], [-5.58, 10.65, 29.4], [-3.36, 6.91, 29.66], [-5.74, 8.52, 30.15], [-3.4, 9.37, 30.61], [-5.66, 5.42, 30.94], [-7.9, 4.96, 31.47], [-2.19, 7.14, 31.75], [-4.55, 7.99, 32.14], [-5.4, 3.58, 32.68], [-9.11, 5.89, 33.04], [-6.84, 5.82, 33.84], [-5.77, 7.83, 34.21], [-3.49, 8.41, 34.35], [0.6, 2.81, 7.46], [-7.39, 8.93, 7.94], [-0.65, 4.8, 8.28], [1.71, 4.82, 9.02], [-6.48, 7.15, 9.15], [-8.64, 8.78, 9.81], [-0.67, 3.54, 10.3], [0.48, 5.76, 10.55], [2.76, 5.31, 11.05], [0.54, 1.34, 11.41], [-7.41, 8.38, 11.89], [0.5, 3.81, 12.37], [-7.56, 6.22, 12.64], [-9.77, 6.43, 13.45], [-8.56, 8.36, 13.84], [-7.69, 10.56, 13.89], [-6.28, 8.6, 14.56], [0.3, 4.66, 14.61], [-7.6, 6.59, 14.99], [-9.82, 6.79, 15.8], [1.51, 3.07, 16.07], [-0.83, 4.64, 16.59], [1.46, 5.51, 17.04], [-6.49, 7.67, 17.4], [-8.76, 7.28, 17.84], [-7.6, 9.43, 18.2], [0.4, 4.16, 18.66], [2.62, 5.73, 19.17], [0.28, 2.01, 19.44], [-7.65, 8.36, 20.25], [-0.73, 4.14, 20.63], [-8.97, 6.34, 20.68], [1.55, 4.38, 21.36], [-6.69, 6.59, 21.41], [0.23, 2.37, 21.79], [-7.7, 8.72, 22.6], [-0.92, 5.0, 22.87], [-7.82, 6.57, 23.38], [0.19, 1.29, 23.83], [1.35, 3.45, 24.2], [-6.64, 9.21, 24.64], [0.23, 5.21, 25.0], [2.53, 6.09, 25.45], [-8.93, 7.66, 25.97], [-7.86, 10.09, 26.24], [0.19, 4.14, 27.05], [1.4, 6.07, 27.43], [-6.84, 8.27, 27.48], [-9.99, 6.31, 28.15], [1.15, 2.37, 28.2], [2.36, 4.3, 28.58], [0.15, 4.5, 29.4], [-7.93, 6.91, 29.69], [0.07, 2.36, 30.21], [-7.95, 9.38, 30.66], [-6.78, 11.49, 31.06], [1.2, 4.99, 31.44], [-6.74, 7.16, 31.8], [-8.92, 8.09, 32.37], [-6.63, 9.74, 33.17], [0.0, 5.87, 33.05], [2.43, 6.07, 33.72], [0.04, 1.94, 34.25], [1.05, 4.14, 34.41], [-3.95, 2.81, 7.46], [-1.68, 2.78, 7.94], [-5.21, 4.8, 8.28], [-2.84, 4.82, 9.02], [-0.76, 1.0, 9.15], [-2.93, 2.63, 9.81], [-5.23, 3.54, 10.3], [-4.08, 5.76, 10.55], [-1.8, 5.31, 11.05], [-0.62, 7.49, 11.41], [-1.7, 2.23, 11.89], [-4.05, 3.81, 12.37], [1.55, 6.22, 12.64], [-0.66, 6.43, 13.45], [-2.85, 2.21, 13.84], [-1.98, 4.41, 13.89], [-0.57, 2.45, 14.56], [-4.26, 4.66, 14.61], [1.51, 6.59, 14.99], [-0.71, 6.79, 15.8], [-3.04, 3.07, 16.07], [-5.39, 4.64, 16.59], [-3.09, 5.51, 17.04], [-0.78, 1.52, 17.4], [0.35, 7.28, 17.84], [-1.89, 3.28, 18.2], [-4.15, 4.16, 18.66], [-1.94, 5.73, 19.17], [-0.87, 8.16, 19.44], [-1.94, 2.21, 20.25], [-5.28, 4.14, 20.63], [0.14, 6.34, 20.68], [-3.0, 4.38, 21.36], [2.42, 6.59, 21.41], [-0.92, 8.52, 21.79], [-1.99, 2.57, 22.6], [-5.47, 5.0, 22.87], [1.3, 6.57, 23.38], [-0.97, 7.44, 23.83], [-3.21, 3.45, 24.2], [-0.93, 3.06, 24.64], [-4.32, 5.21, 25.0], [-2.03, 6.09, 25.45], [0.19, 7.66, 25.97], [-2.15, 3.94, 26.24], [-4.37, 4.14, 27.05], [-3.16, 6.07, 27.43], [-1.13, 2.12, 27.48], [-0.88, 6.31, 28.15], [-3.4, 2.37, 28.2], [-2.2, 4.3, 28.58], [-4.41, 4.5, 29.39], [1.23, 6.93, 29.66], [-1.16, 8.49, 30.13], [-2.23, 3.24, 30.63], [-1.08, 5.38, 30.99], [-3.36, 5.01, 31.47], [-1.02, 1.04, 31.79], [0.1, 8.0, 32.14], [-1.04, 3.51, 32.79], [-4.69, 5.88, 32.99], [-2.47, 5.98, 33.86], [-1.22, 7.94, 33.97], [-2.33, 1.97, 34.6], [-5.42, 8.3, 46.39], [0.3, 2.15, 45.82], [-7.72, 8.31, 44.95], [0.22, 2.16, 43.44], [-7.79, 8.31, 42.66], [-5.52, 8.31, 41.91], [-7.84, 8.34, 40.34], [-5.62, 8.34, 39.57], [0.14, 2.12, 38.82], [-5.61, 8.3, 37.05], [-6.71, 6.24, 36.42], [-7.82, 8.56, 35.38], [1.43, 4.2, 46.39], [-3.12, 4.2, 45.82], [-0.87, 4.21, 44.95], [-3.2, 4.21, 43.44], [-0.95, 4.21, 42.66], [1.32, 4.21, 41.91], [-0.98, 4.23, 40.31], [1.29, 4.21, 39.58], [-3.36, 4.18, 38.83], [1.1, 4.13, 37.2], [0.3, 2.03, 36.47], [-1.27, 4.42, 35.23], [-8.83, 6.25, 46.39], [0.29, 6.25, 45.82], [2.54, 6.26, 44.95], [0.21, 6.26, 43.44], [2.46, 6.26, 42.66], [-8.93, 6.26, 41.91], [2.44, 6.22, 40.33], [-8.97, 6.28, 39.57], [0.19, 6.34, 38.74], [-8.92, 6.27, 37.18], [-6.76, 10.39, 36.38], [2.24, 6.26, 36.01], [-1.99, 6.25, 46.39], [-6.55, 6.25, 45.82], [-4.3, 6.26, 44.95], [-6.63, 6.26, 43.44], [-4.37, 6.26, 42.66], [-2.1, 6.26, 41.91], [-4.4, 6.26, 40.35], [-2.11, 6.25, 39.64], [-6.69, 6.34, 38.8], [-2.22, 6.2, 37.34], [-3.46, 4.29, 36.54], [-4.31, 6.27, 35.58], [-1.98, 2.15, 46.39], [-3.14, 8.3, 45.82], [-0.88, 8.31, 44.95], [-3.22, 8.31, 43.44], [-0.96, 8.31, 42.66], [-2.09, 2.16, 41.91], [-1.02, 8.29, 40.35], [-2.13, 2.17, 39.58], [-3.37, 8.34, 38.91], [-1.98, 2.48, 37.14], [-0.05, 6.1, 36.46], [-1.03, 8.3, 36.14], [-5.41, 4.2, 46.39], [-6.56, 10.35, 45.82], [-4.31, 10.36, 44.95], [-6.64, 10.36, 43.44], [-4.38, 10.36, 42.66], [-5.51, 4.21, 41.91], [-4.45, 10.42, 40.32], [-5.58, 4.27, 39.6], [-6.73, 10.33, 38.7], [-5.74, 4.26, 37.23], [-3.32, 8.24, 36.72], [-4.63, 10.45, 35.32]], "largest_force_eV_per_A": 0.035}, "notes_on_the_results": {"warnings": ["Alone, the slab of Fe₃Al₂Si₃ has states deep in its gap, as a face that isn't fully reconstructed does. Its bare levels, the dipole and the work may therefore be far from a real surface's, and so may the line-up where the crystals hardly bond.", "The Fermi level has reached r²SCAN's own valence band, whose carriers hold it back, so the barriers are less sure. The edges are read just behind the relaxed atoms.", "The joined cell has rearranged, moving an atom of Al in Fe₃Al₂Si₃ by 2.5 Å, and another search could end elsewhere."]}, "run_times": ["structure search with the learned potential PET-MAD and D3 (264 atoms): 836 s on 16 vCPUs (AMD EPYC).", "r²SCAN+rVV10 potentials and edges of a bulk crystal in our DFT code (16 atoms): 7 s on 16 vCPUs (AMD EPYC).", "HSE06 band edges of a bulk crystal in our DFT code (16 atoms): 9 s on 16 vCPUs (AMD EPYC).", "r²SCAN+rVV10 relaxation of a slab in our DFT code, 3 runs (72 to 264 atoms): 73 to 1,284 s each on 16 vCPUs (AMD EPYC, Intel Xeon).", "r²SCAN+rVV10 single point of a slab in our DFT code (264 atoms): 903 s on 60 vCPUs (Intel Xeon).", "r²SCAN+rVV10 single point of a slab in our DFT code, 2 runs (72 to 192 atoms): 333 to 773 s each on 16 vCPUs (Intel Xeon)."]}